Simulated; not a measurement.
{"property": "local vibrational modes of a defect", "host": "wurtzite GaN", "formula": "GaN", "defect": "Sc on a site of Ga paired with Si on a site of Ga", "symbol": "Sc_Ga–Si_Ga", "charge": "+1", "space_group_of_the_host": "P6_3mc", "series": ["Local modes of Si on a site of Ga paired with another defect, in wurtzite GaN", "Local modes of Sc_Ga–Si_Ga in wurtzite GaN, by charge", "Local modes of Sc_Ga–Si_Ga(+1) across hosts"], "method": "Every value is calculated by DFT, and not measured, in the plane-wave PAW program VASP 6.6.1, and is in the meta-GGA r²SCAN unless it's under another method's name. The cell has 72 sites, on the lattice of r²SCAN in our DFT code, with one mean-value k-point, a cutoff of 500 eV and the PAW files Ga_d_GW, N_GW_new, Sc_sv_GW and Si. Its charge has a uniform background, and its forces no correction for that. Each run began with a rough one in PBEsol, from neutral atoms, whose mismatch in charge can set off a BRMIX warning there. The form and spin that it starts from were the lowest at this charge in HSE06, in a search of many sites, shapes and spins in our DFT code, on an earlier build, in which this charge is stable for some Fermi levels. That leaves out states whose carrier spreads into the host's bands. Such a search misses a lower form in about 4% of cases. r²SCAN relaxed that start, and moved the light atom (Si#1) by ±0.02 Å along three axes. The other force constants began as the perfect supercell's in r²SCAN, with guessed springs for new bonds. Those that a local mode needs were then calculated, by further moves along it, until at least 95% of it lay along calculated moves. That analysis is by our own code. To compare methods, the screened hybrid HSE06 and the GGAs PBEsol and RPBE were each set to relax the defect in that cell, and to move it there along the highest of those modes, up to three (only the highest of a degenerate set), allowing for a small change in their shape. All keep that one lattice. Each method's own would change its values. There is no dispersion term, spin–orbit coupling, temperature or zero-point expansion of the lattice.", "lab_check": "For modes of heavier atoms, r²SCAN passed a check against 45 measured lines in semiconductors, with none in an oxide. It found no mode for one. Its harmonic values of the rest were 2.0% off on average and 9% at worst, and its changes between defects in one host were 8% off, with the right sign in 269 of the 270 that were over 3%. HSE06 was about 2% off, and PBEsol and RPBE 3 to 4% too low. Over both H and heavier atoms, 45 isotope shifts were 4.6% off. Most of the measured lines were read in abstracts, reviews and tables, and no mode in a gap of the host's bands was among them.", "known_error": "In 95 defects in oxides, nitrides and other crystals with wide gaps, a cell of about twice this size changed local modes by 0.5% on average and 2.6% at most, but for one that relaxed otherwise. A 2×2×2 k-mesh changed those of about 120 defects by 0.2% on average and 3% at most. Harder PAW files at 950 eV changed 115 defects' modes by 0.5% on average and 7% at most. Moving every atom changed three defects' by at most 0.2%. A mode near a band's edge can count as local in one cell and not in another, and one can be missed if it's weakly localised, above all in a gap, or if it lies mostly on a displaced neighbour. Under 1,000 cm⁻¹ HSE06's values, which come from its forces, are now and then rough. ", "definitions": "A local mode here lies outside the perfect crystal's phonon bands (over 1% above their top, or in a gap and 2.5% clear of them), and has at least 30% of its kinetic energy on the light atoms and their neighbours. The defect's other atoms may have modes of their own, which are given apart, and only where they were calculated and lie over 2% above the bands. The point group is that of the atoms within about 3 Å of the defect, to 0.05 Å. Modes that it makes degenerate are given as one, at their mean, since the cell's shape and its k-points can split them, and can lower the point group too. Wavenumbers are harmonic unless they're called anharmonic, and are for each element's commonest isotope. Whether a mode shows in infrared absorption or Raman scattering isn't calculated. A light atom's force constants and own wavenumbers are with every other atom held, along its three principal axes, and aren't lines of a spectrum. Its quartiles are those of the wavenumbers among which its kinetic energy along that axis is shared once all atoms move. Inside the host's bands these are rough, since they rest mostly on the perfect crystal's force constants, and are no sharp lines. A small v is a vacancy.", "structure_in_r²SCAN": {"shape": "One Sc lies on a 4-fold site of Ga, with 4 N at 2.04 to 2.11 Å. One Si lies on a 4-fold site of Ga, with 4 N at 1.75 to 1.79 Å. Those two atoms are 3.21 Å apart.", "point_group": "C1", "atoms_Å": {"Si#1": "0.000 0.000 0.000", "N#2": "-0.071 1.640 -0.613", "N#3": "-1.438 -0.859 -0.579", "N#4": "1.479 -0.812 -0.579", "N#5": "0.028 0.021 1.790", "Sc#6": "1.618 2.776 -0.042"}, "largest_force_left_eV/Å": 0.002}, "electrons_in_r²SCAN": {"net_spin_μB": 0, "least_gap_within_one_spin_at_the_k_point_eV": 3.64, "energies_of_other_net_spins_above_it_unrelaxed_eV": {"2 μB": 3.6}}, "top_of_the_host's_phonon_bands_in_r²SCAN": "742 cm⁻¹, from the force constants of a perfect cell of 156 sites. Those lack the long-range field of the longest longitudinal optical waves, which may lie higher, or in a gap. Without that field a gap among the optical bands can also close, and a mode in it then isn't listed.", "local_modes": [{"r²SCAN_wavenumber_cm⁻¹": 813, "degeneracy": 1, "lies": "9% above the host's phonon bands", "motion": "It mainly stretches N#2–Si#1.", "shares_of_its_kinetic_energy": {"N#2": 0.67, "Si#1": 0.2}, "moves_for_a_longest_of_1": {"Si#1": "0.03 -0.37 0.13", "N#2": "-0.01 0.95 -0.32", "N#3": "-0.08 -0.05 -0.03", "N#5": "0.00 0.05 0.07"}, "changes_of_bonds_with_those_moves": {"Si#1–N#2": 1.39, "Si#1–N#4": -0.11}, "direction_of_Si#1's_move": "71° from the c axis", "isotopes_in_r²SCAN": [{"change": "³⁰Si in place of ²⁸Si at Si#1", "wavenumber_cm⁻¹": 808, "shift_cm⁻¹": -5.1}, {"change": "¹⁵N in place of ¹⁴N at N#2", "wavenumber_cm⁻¹": 795, "shift_cm⁻¹": -17.5}], "by_method_cm⁻¹": {"r²SCAN": 813, "HSE06": 817, "PBEsol": 791, "RPBE": 810}, "methods'_range_as_%_of_their_mean": 3.2}, {"r²SCAN_wavenumber_cm⁻¹": 790, "degeneracy": 1, "lies": "6% above the host's phonon bands", "motion": "It mainly stretches N#3–Si#1.", "shares_of_its_kinetic_energy": {"N#3": 0.61, "Si#1": 0.22}, "moves_for_a_longest_of_1": {"Si#1": "0.35 0.20 0.11", "N#3": "-0.78 -0.55 -0.29", "N#4": "-0.07 -0.03 0.00", "N#5": "-0.05 -0.04 0.03"}, "changes_of_bonds_with_those_moves": {"Si#1–N#2": -0.1, "Si#1–N#3": 1.42, "Si#1–N#4": -0.21}, "direction_of_Si#1's_move": "75° from the c axis", "isotopes_in_r²SCAN": [{"change": "³⁰Si in place of ²⁸Si at Si#1", "wavenumber_cm⁻¹": 784, "shift_cm⁻¹": -5.5}, {"change": "¹⁵N in place of ¹⁴N at N#3", "wavenumber_cm⁻¹": 776, "shift_cm⁻¹": -13.5}], "by_method_cm⁻¹": {"r²SCAN": 790, "HSE06": 795, "PBEsol": 769, "RPBE": 785}, "methods'_range_as_%_of_their_mean": 3.3}, {"r²SCAN_wavenumber_cm⁻¹": 772, "degeneracy": 1, "lies": "4% above the host's phonon bands, but so near them that the longest longitudinal optical waves, which the cell lacks, may reach it", "motion": "It mainly stretches N#4–Si#1.", "shares_of_its_kinetic_energy": {"N#4": 0.56, "Si#1": 0.14, "N#5": 0.04, "N#3": 0.03}, "moves_for_a_longest_of_1": {"Si#1": "-0.29 0.19 0.07", "N#2": "0.09 0.13 -0.04", "N#3": "-0.12 -0.16 -0.07", "N#4": "0.82 -0.47 -0.33", "N#5": "0.06 -0.03 0.25", "Sc#6": "-0.05 -0.01 0.00"}, "changes_of_bonds_with_those_moves": {"Si#1–N#4": 1.35, "Si#1–N#5": 0.18}, "isotopes_in_r²SCAN": [{"change": "³⁰Si in place of ²⁸Si at Si#1", "wavenumber_cm⁻¹": 769, "shift_cm⁻¹": -3.7}, {"change": "¹⁵N in place of ¹⁴N at N#4", "wavenumber_cm⁻¹": 758, "shift_cm⁻¹": -14.1}], "by_method_cm⁻¹": {"r²SCAN": 772, "HSE06": 779, "PBEsol": 751, "RPBE": 769}, "methods'_range_as_%_of_their_mean": 3.5}, {"r²SCAN_wavenumber_cm⁻¹": 762, "degeneracy": 1, "lies": "3% above the host's phonon bands, but so near them that the longest longitudinal optical waves, which the cell lacks, may reach it", "motion": "It mainly stretches N#5–Si#1.", "shares_of_its_kinetic_energy": {"N#5": 0.48, "Si#1": 0.18}, "moves_for_a_longest_of_1": {"Si#1": "0.05 -0.03 -0.43", "N#2": "0.02 0.08 0.07", "N#3": "-0.07 -0.04 0.06", "N#4": "-0.07 0.04 0.11", "N#5": "0.01 0.00 1.00"}, "changes_of_bonds_with_those_moves": {"Si#1–N#4": -0.31, "Si#1–N#5": 1.43}, "isotopes_in_r²SCAN": [{"change": "³⁰Si in place of ²⁸Si at Si#1", "wavenumber_cm⁻¹": 757, "shift_cm⁻¹": -4.6}, {"change": "¹⁵N in place of ¹⁴N at N#5", "wavenumber_cm⁻¹": 750, "shift_cm⁻¹": -11.7}]}, {"r²SCAN_wavenumber_cm⁻¹": 412, "degeneracy": 1, "lies": "in the gap between the host's phonon bands, from 342 to 538 cm⁻¹", "shares_of_its_kinetic_energy": {"Si#1": 0.39, "Sc#6": 0.1, "N#3": 0.1, "N#4": 0.07, "N#2": 0.06, "N#5": 0.05}, "moves_for_a_longest_of_1": {"Si#1": "0.57 0.82 0.02", "N#2": "-0.06 0.51 -0.25", "N#3": "0.55 0.43 0.15", "N#4": "0.35 0.47 0.02", "N#5": "0.27 0.43 0.02", "Sc#6": "-0.29 -0.28 -0.06"}, "changes_of_bonds_with_those_moves": {"Si#1–N#2": -0.16, "Si#1–N#3": 0.17}, "direction_of_Si#1's_move": "89° from the c axis", "isotopes_in_r²SCAN": [{"change": "³⁰Si in place of ²⁸Si at Si#1", "wavenumber_cm⁻¹": 406, "shift_cm⁻¹": -5.5}]}, {"r²SCAN_wavenumber_cm⁻¹": 396, "degeneracy": 1, "lies": "in the gap between the host's phonon bands, from 342 to 538 cm⁻¹", "shares_of_its_kinetic_energy": {"Si#1": 0.41, "N#4": 0.12, "N#2": 0.07, "N#3": 0.06, "N#5": 0.04}, "moves_for_a_longest_of_1": {"Si#1": "-0.84 0.55 0.02", "N#2": "-0.42 0.41 -0.08", "N#3": "-0.50 0.18 -0.02", "N#4": "-0.64 0.38 0.10", "N#5": "-0.35 0.25 0.01", "Sc#6": "-0.01 0.03 0.05"}, "changes_of_bonds_with_those_moves": {"Si#1–N#2": -0.11, "Si#1–N#4": 0.21}, "direction_of_Si#1's_move": "89° from the c axis", "isotopes_in_r²SCAN": [{"change": "³⁰Si in place of ²⁸Si at Si#1", "wavenumber_cm⁻¹": 391, "shift_cm⁻¹": -5.6}]}, {"r²SCAN_wavenumber_cm⁻¹": 392, "degeneracy": 1, "lies": "in the gap between the host's phonon bands, from 342 to 538 cm⁻¹", "shares_of_its_kinetic_energy": {"Si#1": 0.41, "N#5": 0.12, "N#2": 0.06, "N#4": 0.05, "N#3": 0.05}, "moves_for_a_longest_of_1": {"Si#1": "-0.01 0.01 -1.00", "N#2": "-0.02 0.12 -0.54", "N#3": "-0.10 -0.05 -0.48", "N#4": "0.08 -0.04 -0.49", "N#5": "-0.01 -0.01 -0.77", "Sc#6": "0.05 0.00 -0.02"}, "changes_of_bonds_with_those_moves": {"Si#1–N#5": 0.23}, "direction_of_Si#1's_move": "1° from the c axis", "isotopes_in_r²SCAN": [{"change": "³⁰Si in place of ²⁸Si at Si#1", "wavenumber_cm⁻¹": 387, "shift_cm⁻¹": -5.5}]}], "light_atoms_in_r²SCAN": [{"atom": "Si#1", "neighbours_Å": {"N#2": 1.752, "N#3": 1.773, "N#4": 1.784, "N#5": 1.791}, "principal_axes": [{"axis": "-0.15 -0.97 0.19", "force_constant_eV/Å²": 32.1, "own_wavenumber_cm⁻¹": 559, "quartiles_cm⁻¹": [400, 410, 790]}, {"axis": "0.96 -0.10 0.26", "force_constant_eV/Å²": 30.2, "own_wavenumber_cm⁻¹": 541, "quartiles_cm⁻¹": [400, 400, 730]}, {"axis": "-0.23 0.22 0.95", "force_constant_eV/Å²": 28.3, "own_wavenumber_cm⁻¹": 524, "quartiles_cm⁻¹": [390, 390, 660]}]}], "bonds_by_method_Å": {"mean from Si#1 to N#2, N#3, N#4 and N#5": {"r²SCAN": 1.775, "HSE06": 1.776, "PBEsol": 1.784, "RPBE": 1.775}}, "host_crystal": {"primitive_cell_Å": ["3.1839 0.0000 0.0000", "-1.5920 2.7574 0.0000", "0.0000 0.0000 5.1846"], "supercell_matrices": {"72 sites": [[-2, 1, 1], [2, -1, 1], [3, 3, 1]]}}, "run_times": ["r²SCAN relaxation, force constants and local modes, in VASP, in the small cell (72 atoms): 3,757 s on 16 vCPUs (AMD EPYC).", "HSE06 relaxation and displacements, in VASP, in the small cell (72 atoms): 4,241 s on 32 vCPUs (AMD EPYC).", "PBEsol relaxation and displacements, in VASP, in the small cell (72 atoms): 565 s on 16 vCPUs (AMD EPYC).", "RPBE relaxation and displacements, in VASP, in the small cell (72 atoms): 699 s on 16 vCPUs (AMD EPYC).", "r²SCAN single point at another spin, in VASP, in the small cell (72 atoms): 256 s on 16 vCPUs (Intel Xeon)."]}